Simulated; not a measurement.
{"formula": "LaZnAl11O19", "space_group": "P6_3mc", "property": "effective masses", "method": {"name": "r²SCAN without spin–orbit coupling or phonons, as the bare bands' conductivity masses, averaged over each edge's carriers at 300 K", "program": "The DFT code and BoltzTraP2 26.3.1"}, "notes": ["A carrier's mass is the harmonic mean over directions.", "The distance to the next band is the least at one k-point, among the states within 0.1 eV of the edge.", "A density-of-states mass gives the effective density of states at 300 K, and can lie under the conductivity mass where a band isn't parabolic.", "Values are capped at 50 mₑ. A heavier mass is only rough, and the interpolation's noise can make it far too light.", "The remaining notes are on the crystal's structure and ground state.", "The gap in r²SCAN is typically 20 to 30% too narrow, by our tests."], "caution": "Some of these results are doubtful; see the notes after them.", "structure": {"cell": {"a": 5.585, "c": 22.091}, "sites": [["La", "2b", "1/3", "2/3", 0.0003], ["Zn", "2b", "1/3", "2/3", 0.2751], ["Al", "2a", 0, 0, 0.2509], ["Al", "2a", 0, 0, 0.4853], ["Al", "2b", "1/3", "2/3", 0.4367], ["Al", "2b", "1/3", "2/3", 0.558], ["Al", "2b", "1/3", "2/3", 0.7233], ["Al", "6c", 0.1673, 0.8327, 0.8558], ["Al", "6c", 0.1682, 0.8318, 0.1406], ["O", "2a", 0, 0, 0.103], ["O", "2a", 0, 0, 0.4019], ["O", "2b", "1/3", "2/3", 0.1863], ["O", "2b", "1/3", "2/3", 0.805], ["O", "6c", 0.1474, 0.8526, 0.305], ["O", "6c", 0.1566, 0.8434, 0.6976], ["O", "6c", 0.1805, 0.8195, 0.4976], ["O", "6c", 0.4935, 0.5065, 0.8998], ["O", "6c", 0.4962, 0.5038, 0.0966]], "relaxed_in": "r²SCAN", "starting_structure": "a guess, made by putting other elements into another crystal's structure, and relaxing or resizing it with learned potentials"}, "values": {"electron_mass_mₑ": "over 50", "electron_masses_by_direction_mₑ": {"in the ab plane": "over 50", "along c": "over 50"}, "electron_density_of_states_mass_mₑ": 30, "effective_density_of_conduction_states_at_300_K_per_cm3": 4e+21, "conduction_bottom_at": "M", "distance_to_the_next_conduction_band_eV": 0.0, "hole_mass_mₑ": 5.3, "hole_masses_by_direction_mₑ": {"in the ab plane": 3.8, "along c": 32}, "hole_density_of_states_mass_mₑ": 10, "effective_density_of_valence_states_at_300_K_per_cm3": 7.9e+20, "valence_top_at": "Γ", "distance_to_the_next_valence_band_eV": 0.0}, "ground_state": {"method": "r²SCAN", "program": "dft", "energy_above_hull_meV_per_atom": 0, "magnetic_order": "none"}, "notes_on_the_results": {"notes": ["Electrons, whose edge lies at M: 51 mₑ in the ab plane and 52000 along c, with a harmonic mean of 76. Their density-of-states mass, with all bands and valleys, is 29.5 mₑ. Two bands meet at the edge, to within 5 meV.", "Four bands meet at the valence top, to within 5 meV.", "HSE06 puts the conduction bottom at Γ, so the electrons' masses may differ from these.", "With spin–orbit coupling the conduction bottom is at K, so the electrons' masses may differ from these."], "on_the_method": {"known_error": "We have no test on bands as narrow as its electrons' and holes', whose masses depend strongly on the functional, and whose real carriers often hop as small polarons."}}, "run_times": {"this_property": ["r²SCAN single point with band energies, 6 runs (64 atoms, 16 k-points): from 11 s (bands at 20 k-points) to 3.4 min (bands at 320 k-points) on 16 vCPUs (AMD EPYC), summing to 8.8 min.", "r²SCAN single point with band energies (64 atoms, 16 k-points, bands at 1 k-point): 33 s on 4 vCPUs (AMD EPYC).", "BoltzTraP2, band interpolation and Boltzmann transport (64 atoms, 30 bands, 196 irreducible k-points): 15 s on 4 vCPUs (AMD EPYC).", "Together these used 2.4 vCPU-hours."]}}